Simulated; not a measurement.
{"series": "Diffusion of Ni in place of Al, with one Al vacancy, along grain boundaries of CoAl (CsCl type)", "what_changes": "the boundary", "about": "These values are gathered from the members' own records, and the series may have further members that aren't given here. A pair of members is compared in the methods that have both. The methods disagree on it if two put it in opposite orders, each by more than any stated margin, and it's otherwise too close to tell if one is within that margin. Signs are counted likewise. A percentage is null where the mean size is within the margin. Agreement between methods doesn't show that they're right.", "quantities": [{"quantity": "migration barrier in the easiest direction, in eV", "methods_and_checks": ["Each migration barrier counts from the lowest state in its own cell, so a boundary that binds the mover can have a higher one than the crystal and still carry more. A migration barrier leaves out the cost of forming the defect. Antisites weren't sought beside a guest, while one of the host's own defects stands for any small group that was found with that atom less or more. Too few measurements could be compared to pass or fail our migration barriers in conducting compounds. The mean error of r²SCAN was 1.56 eV for 3 loosely measured activation energies of guests in films of TiN (205% of their size, with all of ours too high). Such measurements disagree widely, and a film may have open gaps between its grains."], "members": [{"member": "Σ3 (112)[1-10] symmetric tilt boundary"}, {"member": "Σ5 (310)[001] symmetric tilt boundary"}]}, {"quantity": "segregation energy of the lowest state, in eV (negative where it's bound)", "methods_and_checks": ["Each migration barrier counts from the lowest state in its own cell, so a boundary that binds the mover can have a higher one than the crystal and still carry more. A migration barrier leaves out the cost of forming the defect. Antisites weren't sought beside a guest, while one of the host's own defects stands for any small group that was found with that atom less or more. Too few measurements could be compared to pass or fail our migration barriers in conducting compounds. The mean error of r²SCAN was 1.56 eV for 3 loosely measured activation energies of guests in films of TiN (205% of their size, with all of ours too high). Such measurements disagree widely, and a film may have open gaps between its grains."]}, {"quantity": "migration barrier in the easiest direction less the perfect crystal's, in eV", "methods_and_checks": ["Each migration barrier counts from the lowest state in its own cell, so a boundary that binds the mover can have a higher one than the crystal and still carry more. A migration barrier leaves out the cost of forming the defect. Antisites weren't sought beside a guest, while one of the host's own defects stands for any small group that was found with that atom less or more. Too few measurements could be compared to pass or fail our migration barriers in conducting compounds. The mean error of r²SCAN was 1.56 eV for 3 loosely measured activation energies of guests in films of TiN (205% of their size, with all of ours too high). Such measurements disagree widely, and a film may have open gaps between its grains."]}, {"quantity": "activation energy of that mover's dilute flux in the easiest direction less the perfect crystal's, in eV (with the segregation energy counted)", "methods_and_checks": ["Each migration barrier counts from the lowest state in its own cell, so a boundary that binds the mover can have a higher one than the crystal and still carry more. A migration barrier leaves out the cost of forming the defect. Antisites weren't sought beside a guest, while one of the host's own defects stands for any small group that was found with that atom less or more. Too few measurements could be compared to pass or fail our migration barriers in conducting compounds. The mean error of r²SCAN was 1.56 eV for 3 loosely measured activation energies of guests in films of TiN (205% of their size, with all of ours too high). Such measurements disagree widely, and a film may have open gaps between its grains."]}]}